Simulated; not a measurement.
{"formula": "Ta3RuAl2C", "space_group": "Fd-3m", "property": "plasma frequency and Fermi velocity", "method": {"name": "r²SCAN", "program": "The DFT code and BoltzTraP2 26.3.1", "known_error": "In our tests on 28 metals, its plasma frequencies missed the measured ones by 13% in the median and were mostly too high, most of all in the magnets Fe and FeSn, at 1.7 and 2.6 times the measured."}, "notes": ["BoltzTraP2 interpolated the bands from 145 irreducible k-points. The sums over the Fermi surface are at 300 K, without spin–orbit coupling. The plasma frequency is Drude's, unscreened. All electrons are taken to have one mean free path λ, which isn't calculated. Correlations that make electrons heavier are left out."], "structure": {"origin_choice": 2, "cell": {"a": 11.675}, "sites": [["Ta", "48f", 0.4345, 0.125, 0.125], ["Ru", "16c", 0, 0, 0], ["Al", "32e", 0.208, 0.208, 0.208], ["C", "16d", 0.5, 0.5, 0.5]], "relaxed_in": "r²SCAN", "starting_structure": "a guess, made by putting other elements into another crystal's structure, and relaxing or resizing it with learned potentials"}, "values": {"plasma_frequency_eV": 2.46, "rms_fermi_velocity_1e5_m_per_s": 3.29, "resistivity_times_mean_free_path_1e-16_ohm_m2": 29.7}, "ground_state": {"method": "r²SCAN", "program": "dft", "energy_above_hull_meV_per_atom": 0, "magnetic_order": "none"}, "notes_on_the_results": {"notes": ["On their own k-mesh, these sums have 0.30 states per eV and atom at the Fermi level."]}, "run_times": {"this_property": ["r²SCAN single point with band energies, 7 runs (28 atoms, 5×5×5 k-mesh): from 10 s (bands at 56 k-points) to 1.7 min (bands at 320 k-points) on 16 vCPUs, summing to 4.9 min.", "BoltzTraP2, band interpolation and Boltzmann transport, 4 runs (28 atoms, 12 bands): from 3 s (16 irreducible k-points) to 4 s (145 irreducible k-points) on 4 vCPUs (AMD EPYC), summing to 13 s.", "Together these used 79 vCPU-minutes."]}}